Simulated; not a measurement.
{"series": "Ordered monolayers: R = 1H,1H,2H,2H-perfluorodecyl; bare NiAl(110); 3.46 molecules per nm²", "what_changes": "the head", "about": "These values are gathered from the members' own records, and the series may have further members that aren't given here. A pair of members is compared in the methods that have both. The methods disagree on it if two put it in opposite orders, each by more than any stated margin, and it's otherwise too close to tell if one is within that margin. Signs are counted likewise. A percentage is null where the mean size is within the margin. Agreement between methods doesn't show that they're right.", "quantities": [{"quantity": "the energy of the equation, per molecule, in eV", "methods_and_checks": ["Plane-wave PAW DFT in VASP 6.6.1, at 0 K with no vibrations. rev-vdW-DF2 relaxed the structures, and r²SCAN+rVV10, optB88-vdW and BEEF-vdW are single points on those. These calculations missed our marks against measured monolayers, as their changes of work function are off by 69 to 87%, mostly too negative, and their energies are unchecked. A second, harder search of 55 random layers found a packing over 0.1 eV lower for 3 of them, by up to 0.3 eV (16%). It moved their changes of work function, which depend strongly on the packing, by about 0.14 eV (12%) on average, and by up to 1.6 eV."], "members": [{"member": "R–COOH → RCOO* + ½ H₂", "rev-vdW-DF2": -2.16, "r²SCAN+rVV10": -2.33, "optB88-vdW": -2.8, "BEEF-vdW": -2.21}, {"member": "R–C≡CH → RCC* + ½ H₂", "rev-vdW-DF2": -1.81, "r²SCAN+rVV10": -2.25, "optB88-vdW": -2.22, "BEEF-vdW": -1.49}, {"member": "R–NH₂ → RNH₂*", "rev-vdW-DF2": -1.51, "r²SCAN+rVV10": -1.76, "optB88-vdW": -2.01, "BEEF-vdW": -1.44}, {"member": "R–OH → RO* + ½ H₂", "rev-vdW-DF2": -1.56, "r²SCAN+rVV10": -1.73, "optB88-vdW": -2.13, "BEEF-vdW": -1.58}, {"member": "R–PO(OH)₂ → RPO₃* + H₂", "note": "The molecules have pulled 1 Al a cell out of the face, so they may go on to etch it.", "rev-vdW-DF2": -3.47, "r²SCAN+rVV10": -3.73, "optB88-vdW": -4.27, "BEEF-vdW": -3.31}, {"member": "R–PO(OH)₂ → RPO₃H* + ½ H₂", "rev-vdW-DF2": -2.86, "r²SCAN+rVV10": -3.1, "optB88-vdW": -3.54, "BEEF-vdW": -2.76}, {"member": "R–SH → RS* + ½ H₂", "rev-vdW-DF2": -1.76, "r²SCAN+rVV10": -2.1, "optB88-vdW": -2.19, "BEEF-vdW": -1.62}, {"member": "R–SO₃H → RSO₃* + ½ H₂", "rev-vdW-DF2": -2.43, "r²SCAN+rVV10": -2.65, "optB88-vdW": -3.12, "BEEF-vdW": -2.45}], "agreement": {"margin": 0.1, "all methods": {"on_each_member's_sign": {"agree": 8, "disagree": 0}, "on_each_pair's_order": {"agree": 22, "disagree": 1, "too_close_to_tell": 5}}, "r²SCAN+rVV10 against rev-vdW-DF2": {"on_each_member's_sign": {"agree": 8, "disagree": 0}, "on_each_pair's_order": {"agree": 25, "disagree": 0, "too_close_to_tell": 3}, "mean_difference": -0.261, "mean_absolute_difference_as_percent_of_the_mean_size": 11.9, "mean_absolute_difference_in_changes_between_members_as_percent_of_their_mean_size": 12.7}, "optB88-vdW against rev-vdW-DF2": {"on_each_member's_sign": {"agree": 8, "disagree": 0}, "on_each_pair's_order": {"agree": 24, "disagree": 0, "too_close_to_tell": 4}, "mean_difference": -0.59, "mean_absolute_difference_as_percent_of_the_mean_size": 26.9, "mean_absolute_difference_in_changes_between_members_as_percent_of_their_mean_size": 20.5}, "BEEF-vdW against rev-vdW-DF2": {"on_each_member's_sign": {"agree": 8, "disagree": 0}, "on_each_pair's_order": {"agree": 23, "disagree": 0, "too_close_to_tell": 5}, "mean_difference": 0.0875, "mean_absolute_difference_as_percent_of_the_mean_size": 5.0, "mean_absolute_difference_in_changes_between_members_as_percent_of_their_mean_size": 17.7}}}, {"quantity": "the change of work function, in eV", "methods_and_checks": ["Plane-wave PAW DFT in VASP 6.6.1, at 0 K with no vibrations. rev-vdW-DF2 relaxed the structures, and r²SCAN+rVV10, optB88-vdW and BEEF-vdW are single points on those. These calculations missed our marks against measured monolayers, as their changes of work function are off by 69 to 87%, mostly too negative, and their energies are unchecked. A second, harder search of 55 random layers found a packing over 0.1 eV lower for 3 of them, by up to 0.3 eV (16%). It moved their changes of work function, which depend strongly on the packing, by about 0.14 eV (12%) on average, and by up to 1.6 eV."], "members": [{"member": "R–COOH → RCOO* + ½ H₂", "rev-vdW-DF2": 0.09, "r²SCAN+rVV10": -0.03, "optB88-vdW": 0.11, "BEEF-vdW": 0.18}, {"member": "R–C≡CH → RCC* + ½ H₂", "rev-vdW-DF2": 0.15, "r²SCAN+rVV10": 0.05, "optB88-vdW": 0.19, "BEEF-vdW": 0.24}, {"member": "R–NH₂ → RNH₂*", "rev-vdW-DF2": -1.45, "r²SCAN+rVV10": -1.58, "optB88-vdW": -1.46, "BEEF-vdW": -1.4}, {"member": "R–OH → RO* + ½ H₂", "rev-vdW-DF2": 0.21, "r²SCAN+rVV10": 0.12, "optB88-vdW": 0.23, "BEEF-vdW": 0.3}, {"member": "R–PO(OH)₂ → RPO₃* + H₂", "note": "The molecules have pulled 1 Al a cell out of the face, so they may go on to etch it.", "rev-vdW-DF2": -0.51, "r²SCAN+rVV10": -0.62, "optB88-vdW": -0.49, "BEEF-vdW": -0.41}, {"member": "R–PO(OH)₂ → RPO₃H* + ½ H₂", "rev-vdW-DF2": -0.42, "r²SCAN+rVV10": -0.52, "optB88-vdW": -0.42, "BEEF-vdW": -0.34}, {"member": "R–SH → RS* + ½ H₂", "rev-vdW-DF2": 0.05, "r²SCAN+rVV10": -0.07, "optB88-vdW": 0.1, "BEEF-vdW": 0.16}, {"member": "R–SO₃H → RSO₃* + ½ H₂", "rev-vdW-DF2": 0.55, "r²SCAN+rVV10": 0.48, "optB88-vdW": 0.57, "BEEF-vdW": 0.65}], "agreement": {"margin": 0.3, "all methods": {"on_each_member's_sign": {"agree": 4, "disagree": 0, "too_close_to_tell": 4}, "on_each_pair's_order": {"agree": 21, "disagree": 0, "too_close_to_tell": 7}}, "r²SCAN+rVV10 against rev-vdW-DF2": {"on_each_member's_sign": {"agree": 4, "disagree": 0, "too_close_to_tell": 4}, "on_each_pair's_order": {"agree": 21, "disagree": 0, "too_close_to_tell": 7}, "mean_difference": -0.105, "mean_absolute_difference_as_percent_of_the_mean_size": 24.5, "mean_absolute_difference_in_changes_between_members_as_percent_of_their_mean_size": 3.3}, "optB88-vdW against rev-vdW-DF2": {"on_each_member's_sign": {"agree": 4, "disagree": 0, "too_close_to_tell": 4}, "on_each_pair's_order": {"agree": 21, "disagree": 0, "too_close_to_tell": 7}, "mean_difference": 0.02, "mean_absolute_difference_as_percent_of_the_mean_size": 5.2, "mean_absolute_difference_in_changes_between_members_as_percent_of_their_mean_size": 3.2}, "BEEF-vdW against rev-vdW-DF2": {"on_each_member's_sign": {"agree": 4, "disagree": 0, "too_close_to_tell": 4}, "on_each_pair's_order": {"agree": 21, "disagree": 0, "too_close_to_tell": 7}, "mean_difference": 0.0887, "mean_absolute_difference_as_percent_of_the_mean_size": 20.7, "mean_absolute_difference_in_changes_between_members_as_percent_of_their_mean_size": 2.8}}}]}